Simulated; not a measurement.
{"reaction": "TaI5 + SiCl4 → TaClI4 + SiCl3I", "what": "Exchange of ligands in the gas: I on Ta changes places with Cl on the Si of SiCl4.", "about": "One reaction of two uncharged molecules in the gas. The first is a precursor for atomic layer or chemical vapour deposition, a fragment of one or the product of its earlier exchanges, and the other a co-reactant, etchant, by-product or radical that it may meet. Such reactions run where doses overlap, and are only analogues of those on a surface. The reaction was listed by rule, so the same pair may react faster in another way, and its molecules may never have been made. Each is taken as a monomer, though some, such as BH3 and many of Al's, dimerise. Formulas show which atoms are joined, and no multiple bonds.", "method": {"program": "PySCF 2.15.1, in Gaussian basis sets with density fitting. Elements beyond Kr have scalar-relativistic core potentials, and lighter ones no relativity.", "search": "The learned potential OrbMol-v2 searched each molecule's shapes, conformers and spins. It sought the path from random guesses with the bonds half made, and by drawing the free molecules together, and followed each saddle down on both sides. Isomers of one complex are taken to interconvert freely.", "structures": "The lowest few forms of each molecule and the lowest path's saddles were relaxed in ωB97X-D3(BJ), in def2-TZVP with def2-SVP on C and H. So were that path's intermediates, and the reactants' complex and the deepest one where the potential binds them by over 34 kJ/mol, in one whole spin. That functional also gave the harmonic vibrations (by finite differences), the dipoles, the Mayer bond orders and the Hirshfeld charges, whose free atoms are spherical, spin-restricted Hartree–Fock ones.", "energies": "Single points on those structures in def2-TZVPD, with no counterpoise correction. ωB97M-V is the main method, and each molecule has the spin that is lowest in it. Open shells are unrestricted, and so is a singlet saddle, pair's complex or molecule with a partly filled d shell, where ωB97X-D3(BJ) finds that lower. Those states were tested for stability only in that functional, from which the others start. The d⁰ molecules of Cr, Ru and Os were tested too, unless a doubt says otherwise, but are taken as open shells only where all four functionals prefer that by 8 kJ/mol or more, since exact exchange favours it. Other singlet molecules are restricted and untested. r²SCAN has no exact exchange, and usually puts barriers too low. Spin–orbit coupling is left out, but for the levels of free O, OH and halogen atoms, which are from separate first-order PBE0 runs in our DFT code.", "CCSD(T)": "On restricted Hartree–Fock orbitals with a frozen core, in def2-TZVPP, plus MP2's change on going to def2-QZVPP. It isn't extrapolated to a complete basis. Transition metals' outer s and p shells, and the d shells of Ga to Br and In to I, are correlated in these valence bases with no counterpoise correction, which overbinds their saddles and complexes (by up to 26 kJ/mol, or 39%, in a few tests in MP2).", "thermal_terms": "Ideal gases at 1 bar, of rigid rotors with unscaled harmonic vibrations, each in one conformer. The entropy of modes under about 100 cm⁻¹ is damped by Grimme's formula. All the methods share these terms.", "rates": "Transition-state theory from the free reactants over each saddle, with Eckart's tunnelling. That is in series with their meeting, as hard spheres 5 Å across, and with the products' parting, by detailed balance with such a meeting (or for a single product, with its falling apart at kT/h). They're forward rates, in the limit of high pressure, with any complex in a steady state. An error of 10 kJ/mol changes one eightfold at 300 °C. The shared entropies' error can be tenfold too, and isn't in the spread."}, "known_errors": ["Against measurements on small molecules, ωB97M-V missed three of our five marks. Its reaction enthalpies are off by 7 kJ/mol on average (8%) in 27 cases with no transition metal, which passed, and by 20 (24%) in 14 with one, which missed. Its 16 rates of abstraction are off threefold on average, which passed. Its 12 other rates are off twentyfold, and their changes between like cases by 106%, which missed. The worst are its only two of transition metals: Ti(NMe2)4 with NH3 is ten million times too slow, for no known reason, and Fe(CO)4 with H2, which changes spin, 20,000 times too fast. Its 20 activation energies are off by 7 kJ/mol (42%), which missed. In that order CCSD(T), which lacks that Ti case, is off by 6%, 16%, elevenfold, eightfold and 21%. Four more cases have no calculated rate. Nearly all the rates are of silanes and germanes, and none is of Mo, W, Ru, Rh or Ir, nor of an exchange between centres, a silylation, an addition to an oxo or a transfer of O.", "In 47 random cases with a rate, most of them small, a separate search from other random starts gave one over ten times higher in 1 (2%), by 300,000 times, and over ten times lower in 2.", "DFT refines only the potential's lowest saddle for a stage, unless that fails. "], "molecules": {"TaI5": {"spin": "singlet", "reacting_bonds": ["Ta–I 2.61 Å, order 1.26"], "charges_e": ["Ta +0.34"], "dipole_D": 0.01, "symmetry_number": 6}, "SiCl4": {"spin": "singlet", "reacting_bonds": ["Si–Cl 2.02 Å, order 1.25"], "charges_e": ["Si +0.34"], "dipole_D": 0.01, "symmetry_number": 12}, "TaClI4": {"spin": "singlet", "reacting_bonds": ["Ta–Cl 2.31 Å, order 1.17"], "charges_e": ["Ta +0.38"], "dipole_D": 0.32, "symmetry_number": 3}, "SiCl3I": {"spin": "singlet", "reacting_bonds": ["Si–I 2.39 Å, order 1.24"], "charges_e": ["Si +0.29"], "dipole_D": 0.48, "symmetry_number": 3}}, "reaction_enthalpy_at_298_K_kJ_mol": {"ωB97M-V": 1.1, "PW6B95-D3(BJ)": 7.0, "PBE0-D3(BJ)": 3.9, "r²SCAN-D4": 1.0, "CCSD(T)": 9.5, "range": "8.5 kJ/mol, of values near zero", "signs": "too near zero to tell"}, "of_which_zero_point_kJ_mol": -0.4, "reaction_entropy_at_298_K_J_mol_K": 22.5, "ωB97M-V_reaction_free_energy_at_1_bar_kJ_mol": {"100 °C": -7.4, "200 °C": -10.0, "300 °C": -12.6, "400 °C": -15.2}, "paths": [{"whole_spin": "singlet", "tries": 192, "path": "The lowest found. A lower one may exist.", "stages": [{"saddle_between": "the reactants' complex and the products' complex, by descents in DFT", "imaginary_mode_cm-1": "61i", "enthalpy_over_the_free_reactants_at_298_K_kJ_mol": {"ωB97M-V": 93.2, "PW6B95-D3(BJ)": 77.0, "PBE0-D3(BJ)": 81.8, "r²SCAN-D4": 100.1, "range": "23.1 kJ/mol, 26% of their mean size", "signs": "agree"}, "of_which_zero_point_kJ_mol": 1.3, "entropy_at_298_K_J_mol_K": -179.8, "parting": ["Ta–I 2.81 Å, order 0.72", "Si–Cl 2.28 Å, order 0.75"], "forming": ["Ta–Cl 2.58 Å, order 0.54", "Si–I 2.66 Å, order 0.72"], "charge_on_the_first_reactants_atoms_e": 0.1, "structure_Å": "Ta 0.00 0.00 0.00; I 1.49 -1.54 -1.48; I -2.13 1.67 0.77; I 1.17 2.21 -0.86; I 1.09 0.12 2.35; I -1.61 -2.00 0.68; Cl -4.86 2.47 -0.75; Si -3.12 1.86 -1.69; Cl -2.10 3.51 -2.28; Cl -4.06 1.10 -3.37; Cl -1.55 0.24 -2.05"}]}], "rates": {"°C": [100, 200, 300, 400], "log10_rate_constant_cm3_per_molecule_and_s": {"ωB97M-V": [-29.0, -26.1, -24.2, -22.9], "PW6B95-D3(BJ)": [-26.7, -24.3, -22.7, -21.6], "PBE0-D3(BJ)": [-27.4, -24.8, -23.2, -22.0], "r²SCAN-D4": [-29.9, -26.9, -24.8, -23.4], "range": [3.2, 2.6, 2.1, 1.8]}, "ωB97M-V_log10_chance_per_collision": [-19.2, -16.4, -14.6, -13.3], "ωB97M-V_limited_at_300_°C_by": "a saddle", "ωB97M-V_tunnelling_factor_at_the_highest_saddle": [1.0, 1.0, 1.0, 1.0]}, "run_times": ["search over shapes, conformers and spins, with the learned potential OrbMol-v2, 4 runs (5 to 6 atoms): 10 to 23 s each on 4 vCPUs (AMD EPYC, Intel Xeon).", "ωB97X-D3(BJ) relaxations and vibrations, and single points in four functionals, in PySCF, 4 runs (5 to 6 atoms): 105 to 1,245 s each on 8 vCPUs (AMD EPYC).", "search for a reaction's path, with the learned potential OrbMol-v2, 2 runs (11 atoms): 171 to 361 s each on 16 vCPUs (AMD EPYC).", "ωB97X-D3(BJ) saddle search and vibrations, and single points in four functionals, in PySCF (11 atoms): 10,186 s on 32 vCPUs (Intel Xeon).", "CCSD(T) in a triple-zeta basis, and MP2 in that and a quadruple-zeta one, in PySCF (6 atoms): 3,998 s on 32 vCPUs (AMD EPYC).", "CCSD(T) in a triple-zeta basis, and MP2 in that and a quadruple-zeta one, in PySCF, 2 runs (5 atoms): 164 to 537 s each on 8 vCPUs (AMD EPYC).", "CCSD(T) in a triple-zeta basis, and MP2 in that and a quadruple-zeta one, in PySCF (6 atoms): 3,257 s on 16 vCPUs (AMD EPYC)."]}